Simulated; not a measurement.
{"formula": "Ca2Ni3Al9", "space_group": "Cmcm", "property": "Bader charges", "method": {"name": "r²SCAN, with Bader's analysis of the density", "program": "our DFT code", "known_error": "In our tests on over 100 crystals, our DFT code's and VASP's mean charges of an element differed by 0.01 e in the median, and by about 0.3 e at most, in perchlorates, where our DFT code's match a calculation with all the electrons."}, "notes": ["Sites are numbered by element in the order of the structure's list, and are given only where an element's atoms differ by 0.05 e or more.", "A Bader charge is not an oxidation state: in a salt it's usually smaller, and in an alloy it also counts how the atoms share the space.", "Our own script averages the atoms' charges, and gives any maximum of the density on a bond between two like atoms of a non-metal or metalloid to those atoms.", "Electrons between the atoms, as in an electride, count as an atom's unless the density has a maximum there."], "structure": {"cell": {"a": 12.754, "b": 7.466, "c": 9.287}, "sites": [["Ca", "8g", 0.161, 0.1672, 0.25], ["Ni", "4a", 0, 0, 0], ["Ni", "8e", 0.3299, 0, 0], ["Al", "4c", 0, 0.8727, 0.25], ["Al", "8f", 0, 0.3322, 0.0428], ["Al", "8g", 0.1052, 0.5538, 0.25], ["Al", "16h", 0.1684, 0.1665, 0.5718]], "relaxed_in": "r²SCAN", "starting_structure": "a guess, made by putting other elements into another crystal's structure, and relaxing or resizing it with learned potentials"}, "values": {"mean_charges_e": {"Ca": 1.22, "Ni": -3.1, "Al": 0.76}, "charges_of_unlike_sites_e": {"Ni1": -3.02, "Ni2": -3.13, "Al1": 0.45, "Al2": 0.97, "Al3": 0.58, "Al4": 0.83}, "mean_basin_volumes_Å3": {"Ca": 12.7, "Ni": 26.6, "Al": 12.9}}, "ground_state": {"method": "r²SCAN", "program": "our DFT code", "energy_above_hull_meV_per_atom": 2, "magnetic_order": "none"}, "run_times": {"this_property": ["Our DFT code, r²SCAN single point with Bader charges (28 atoms, 192 k-points): 32 s on 16 vCPUs (AMD EPYC)."]}}